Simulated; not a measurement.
{"material": "Fm-3m MnS(100) on Pmc2₁ AlGaN₂(010) [wurtzite (10-10)]", "family": "junctions of semiconductors and insulators", "design": {"substrate": "AlGaN2", "film": "MnS", "fit": 1}, "method": "One abrupt interface between two stoichiometric slabs in vacuum, at 0 K, with the film strained to the substrate. Indices are on the axes of each space group's standard setting. Each crystal was relaxed beforehand in r²SCAN+rVV10 in VASP. The learned potential PET-MAD ranked its faces and endings, and with D3 chose the arrangement, and but for magnetic metals and some other magnets set the film's thinning and inner displacements and each slab's far face, which DFT holds as they are. r²SCAN+rVV10 in our DFT code (PAW, 480 eV, dipole correction) relaxed up to 6 Å on each side of the interface, and the same atoms of each slab alone, for up to three pairs of endings. The values are those of the pair with the highest work of separation less the cost of its two cuts, which is the potential's less what the bare slabs gain in DFT. Band edges are those of the unstrained bulk crystals in HSE06, plus any spin–orbit shift from r²SCAN in VASP, lined up by the atoms' potentials in each slab's middle, and followed to the interface along any field there.", "check_against_measurements": {"summary": "The valence offsets were compared with published measurements on 103 pairs, whatever face was measured, and the conduction offsets on 40, many of them derived from measured gaps. They were 0.91 and 0.93 eV off (root mean square). Half of the valence offsets were within 0.38 eV, but 19 missed by over 1 eV, and the worst by 3.9 eV. Sorted afterwards, those with a face that is said to be made neutral by a partly filled plane, or with a warning of a field, did no better than predicting no change, and those with a gap of over 6 eV were about 1.2 eV off. The work and the dipole are unchecked. About a fifth of the library was added after this comparison: most of its magnets, ordered alloys and semimetals, every crystal of over 24 atoms, and those with Pr, Nd or a noble gas.", "properties": {"valence offset": {"bar": "missed, with a mean error in a change of 0.92 eV, against a bar of 0.35 and 1.76 for predicting no change", "least_change_taken_as_resolved": "0.95 eV"}, "conduction offset": {"bar": "missed, with a mean error in a change of 0.70 eV, against a bar of 0.35 and 1.42 for predicting no change", "least_change_taken_as_resolved": "0.95 eV"}}}, "known_limit": "Our DFT code often warns that a k-mesh, which is shifted off Γ, lacks the crystal's symmetry. For 107 bulk crystals with that warning, the HSE06 gaps were within 0.1 eV of VASP's. Its effect on the slabs is untested.", "warnings": ["HSE06 can miss a magnet's gap by over 1 eV. It makes those of iron(III)'s and chromium(III)'s oxides too wide, and those of manganese(II)'s compounds too narrow.", "Under this face, AlGaN₂'s ordered cell has planes with unlike shares of Ga and Al, where a random alloy's are alike. So its bare levels and the values belong to this ordering and ending, and needn't be the alloy's.", "AlGaN₂ is a small ordered cell, which stands for a crystal whose mixed atoms are usually disordered. Its gap and band edges may differ from a random one's by a few tenths of an eV.", "Nothing tests how far the two crystals would react in time, or whether this interface could be grown. Other faces, endings or oxygen contents can give very different values."], "caution": "Some of these results are doubtful; see the notes after them.", "substrate": {"formula": "AlGaN2", "space_group": "Pmc2_1", "lattice_lengths_A": [3.141, 5.435, 5.088], "face": "(010)", "cells_in_the_ending": 1, "outer_planes_before_relaxing": "GaN, AlN at 0.9 Å, AlN at 2.7 Å", "on_the_relaxed_bare_face": "each element's outermost atom lies at a depth of 0.0 Å for N, 0.2 Å for Ga and 0.8 Å for Al", "hse06_gap_eV": 4.39, "r2scan_rvv10_gap_without_spin_orbit_coupling_eV": 3.55, "spin_orbit_coupling_included": true, "bare_ionisation_energy_eV": 6.84, "bare_electron_affinity_eV": 2.45}, "film": {"formula": "MnS", "space_group": "Fm-3m", "lattice_lengths_A": [5.145, 5.145, 5.145], "face": "(100)", "cells_in_the_ending": 1, "outer_planes_before_relaxing": "Mn₂S₂, Mn₂S₂ at 2.6 Å", "on_the_relaxed_bare_face": "each element's outermost atom lies at a depth of 0.0 Å for S and 0.2 Å for Mn", "space_group_note": "The group is that without the spins. The cell was relaxed in a magnetic order of lower symmetry.", "note": "The lattice lengths are the unstrained crystal's, and the bare levels the strained film's.", "hse06_gap_eV": 2.82, "r2scan_rvv10_gap_without_spin_orbit_coupling_eV": 1.64, "spin_orbit_coupling_included": false, "bare_ionisation_energy_eV": 5.32, "bare_electron_affinity_eV": 2.5}, "fit": "3 cells of MnS(100) on 5 of AlGaN₂(010), with [01-3] along [201], in 79.9 Å² and 244 atoms; the film is strained by +4.4% and −3.6% in the plane and +0.1% along its normal", "values": {"valence_offset_eV": 1.53, "conduction_offset_eV": -0.04, "work_of_separation_J_per_m2": 1.07, "shortest_distance_across_A": 2.1, "interface_dipole_eV": 0.01, "alignment": "between types I and II, as the two conduction edges are nearly level"}, "standard_errors": {}, "definitions": {"valence_offset_eV": "The film's valence edge less the substrate's.", "conduction_offset_eV": "The film's conduction edge less the substrate's.", "work_of_separation_J_per_m2": "The energy to part the interface into two relaxed slabs, with the film still strained.", "shortest_distance_across_A": "The shortest distance between an atom of the substrate and one of the film.", "interface_dipole_eV": "How far joining raises the film's levels against the substrate's, from where a common vacuum level puts them."}, "search": ["the learned potential PET-MAD, with D3's dispersion, relaxed 32 placings, and has a work of separation of 0.94 J/m² for this one", "AlGaN₂ ends, before relaxing and in one cell of its face, in GaN, AlN at 0.9 Å, AlN at 2.7 Å", "MnS ends, before relaxing and in one cell of its face, in Mn₂S₂, Mn₂S₂ at 2.6 Å", "AlGaN₂'s indices are on its ordered cell's axes, and its (010) is the (10-10) face of its parent wurtzite", "the potential has no spin, and was given Mg in place of Mn"], "other_endings": [], "bonding": "shortest distance across 2.10 Å (Mn–N, the film's atom first); contacts within 1.17 times their covalent radii and 0.7 Å of both atoms' shortest: Mn–N 5.0 per nm² at 2.10–2.20 Å, S–Ga 5.0 per nm² at 2.36–2.47 Å, Mn–Al 2.5 per nm² at 2.77–2.79 Å", "magnetism": ["bulk MnS is antiferromagnetic, with 4.3 µB on Mn, which came lowest from 3 collinear starts in VASP's r²SCAN before it was relaxed, by 76 meV for each magnetic atom; longer and non-collinear orders weren't tried, and the real crystal's may differ", "in our DFT code's spheres, which differ from VASP's, its magnetic atoms nearest the interface have 4.0 to 4.1 µB on Mn, against 4.2 µB on Mn at the bare face; inside the slab they have 4.2 to 4.3 µB on Mn", "MnS's cells are counted as magnetic ones, and its slab's moments needn't cancel", "with spins started as in the bulk, the joined cell has 0.0 µB, and its parts 0.0"], "moments_of_the_structures_atoms_bohr_magnetons": [-0.0, -0.0, -0.0, -0.0, -0.0, 0.0, 0.0, 0.0, 0.0, -0.0, 0.0, -0.0, -0.0, 0.0, 0.0, 0.0, -0.0, -0.0, -0.0, 0.0, 0.0, 0.0, -0.0, 0.0, -0.0, 0.0, 0.0, -0.0, 0.0, -0.0, -0.04, 0.0, -0.0, -0.0, -0.0, -0.0, -0.0, 0.0, -0.0, 0.0, 0.0, -0.0, -0.0, -0.0, -0.0, 0.0, -0.0, 0.0, 0.0, 0.0, 0.0, -0.0, 0.0, -0.0, -0.0, -0.0, -0.0, 0.0, -0.0, 0.0, -0.0, -0.0, 0.04, 0.0, 0.0, -0.0, -0.0, -0.0, -0.0, 0.0, 0.0, 0.0, 0.0, -0.0, 0.0, -0.0, -0.0, 0.0, -0.0, 0.0, -0.0, -0.0, -0.0, 0.0, -0.0, -0.0, 0.0, 0.0, 0.0, 0.0, -0.0, -0.0, 0.0, -0.0, -0.02, 0.0, 0.0, -0.0, -0.0, -0.0, -0.0, 0.0, -0.0, 0.0, 0.0, -0.0, 0.0, -0.0, -0.0, -0.0, -0.0, 0.0, -0.0, 0.0, 0.0, 0.0, 0.0, 0.0, -0.0, 0.0, 0.0, -0.0, -0.0, -0.0, -0.0, 0.0, 0.02, -0.0, -0.0, -0.0, -0.0, -0.0, -0.0, 0.0, -0.0, 0.0, 0.0, -0.0, -0.0, -0.0, -0.0, 0.0, 0.0, 0.0, -0.0, 0.0, 0.0, 0.0, 0.0, -0.0, 0.0, 0.0, -0.0, -0.0, 0.0, -0.0, 0.0, 0.0, -0.05, -0.0, 4.28, 0.02, -4.28, -0.02, 4.27, -0.01, -4.27, 0.01, 4.25, 0.0, -4.25, -0.0, 4.25, -0.0, -4.25, 0.0, 4.25, 0.01, -4.25, -0.0, 4.24, -0.01, -4.21, 0.02, 4.1, -0.0, -4.03, 0.01, 4.28, 0.02, -4.28, -0.02, 4.27, -0.01, -4.27, 0.01, 4.25, 0.0, -4.25, -0.0, 4.25, -0.0, -4.25, -0.0, 4.25, -0.0, -4.24, -0.01, 4.18, 0.01, -4.22, 0.02, 3.97, -0.0, -4.08, 0.02, 4.28, 0.02, -4.28, -0.02, 4.27, -0.01, -4.27, 0.01, 4.25, 0.0, -4.25, -0.0, 4.25, -0.0, -4.25, -0.0, 4.23, 0.01, -4.26, 0.0, 4.2, -0.01, -4.18, -0.02, 3.98, -0.01, -4.1, 0.01], "structure": {"cell_A": [[-6.283, 5.088, 0.0], [-3.141, -10.175, 0.0], [0.0, 0.0, 51.84]], "symbols": "Ga N Al N N Al N Ga Ga N Al N N Al N Ga Ga N Al N N Al N Ga Ga N Al N N Al N Ga Ga N Al N N Al N Ga Ga N Al N N Al N Ga Ga N Al N N Al N Ga Ga N Al N N Al N Ga Ga N Al N N Al N Ga Ga N Al N N Al N Ga Ga N Al N N Al N Ga Ga N Al N N Al N Ga Ga N Al N N Al N Ga Ga N Al N N Al N Ga Ga N Al N N Al N Ga Ga N Al N N Al N Ga Ga N Al N N Al N Ga Ga N Al N N Al N Ga Ga N Al N N Al N Ga Ga N Al N N Al N Ga Mn S Mn S Mn S Mn S Mn S Mn S Mn S Mn S Mn S Mn S Mn S Mn S Mn S Mn S Mn S Mn S Mn S Mn S Mn S Mn S Mn S Mn S Mn S Mn S Mn S Mn S Mn S Mn S Mn S Mn S Mn S Mn S Mn S Mn S Mn S Mn S Mn S Mn S Mn S Mn S Mn S Mn S", "substrate_atoms": 160, "positions_from_the_learned_potential_A": [[-6.28, -4.92, 7.03], [-6.28, -3.12, 6.82], [-4.71, -2.56, 7.58], [-4.71, -0.67, 7.68], [-4.71, -3.19, 9.42], [-4.71, -5.08, 9.5], [-6.28, -0.59, 10.33], [-6.28, -2.56, 10.35], [-6.28, -5.09, 12.19], [-6.28, -3.12, 12.22], [-4.71, -2.54, 13.09], [-4.71, -0.66, 13.13], [-4.71, -3.2, 14.85], [-4.71, -5.09, 14.89], [-6.28, -0.58, 15.76], [-6.28, -2.54, 15.79], [-6.28, -5.09, 17.62], [-6.28, -3.12, 17.65], [-4.71, -2.54, 18.52], [-4.71, -0.66, 18.56], [-4.71, -3.2, 20.29], [-4.71, -5.09, 20.33], [-6.28, -0.58, 21.2], [-6.28, -2.54, 21.23], [-6.28, -5.11, 23.08], [-6.29, -3.15, 23.07], [-4.73, -2.55, 23.88], [-4.72, -0.66, 23.92], [-4.69, -3.21, 25.67], [-4.64, -5.11, 25.82], [-6.3, -0.53, 26.57], [-6.21, -2.44, 26.56], [-6.28, 0.17, 7.03], [-6.28, 1.96, 6.82], [-4.71, 2.53, 7.58], [-7.85, -5.75, 7.68], [-4.71, 1.89, 9.42], [-4.71, 0.01, 9.5], [-6.28, 4.5, 10.33], [-6.28, 2.53, 10.35], [-6.28, 0.0, 12.19], [-6.28, 1.96, 12.22], [-4.71, 2.54, 13.09], [-7.85, -5.74, 13.13], [-4.71, 1.89, 14.85], [-4.71, 0.0, 14.89], [-6.28, 4.51, 15.76], [-6.28, 2.55, 15.79], [-6.28, 0.0, 17.62], [-6.28, 1.96, 17.65], [-4.71, 2.54, 18.52], [-7.85, -5.74, 18.56], [-4.71, 1.89, 20.29], [-4.71, 0.0, 20.33], [-6.28, 4.51, 21.2], [-6.28, 2.55, 21.23], [-6.29, 0.01, 23.01], [-6.27, 1.97, 23.08], [-4.71, 2.57, 23.97], [-7.86, -5.72, 24.03], [-4.72, 1.91, 25.76], [-4.77, 0.02, 25.66], [-6.3, 4.41, 26.7], [-6.35, 2.51, 26.59], [-3.14, -4.92, 7.03], [-3.14, -3.12, 6.82], [-1.57, -2.56, 7.58], [-1.57, -0.67, 7.68], [-1.57, -3.19, 9.42], [-1.57, -5.08, 9.5], [-3.14, -0.59, 10.33], [-3.14, -2.56, 10.35], [-3.14, -5.09, 12.19], [-3.14, -3.12, 12.22], [-1.57, -2.54, 13.09], [-1.57, -0.66, 13.13], [-1.57, -3.2, 14.85], [-1.57, -5.09, 14.89], [-3.14, -0.58, 15.76], [-3.14, -2.54, 15.79], [-3.14, -5.09, 17.62], [-3.14, -3.12, 17.65], [-1.57, -2.54, 18.52], [-1.57, -0.66, 18.56], [-1.57, -3.2, 20.29], [-1.57, -5.09, 20.33], [-3.14, -0.58, 21.2], [-3.14, -2.54, 21.23], [-3.15, -5.1, 23.04], [-3.14, -3.13, 23.07], [-1.56, -2.5, 23.89], [-1.58, -0.62, 24.04], [-1.61, -3.21, 25.64], [-7.85, -0.02, 25.65], [-3.26, -0.55, 26.6], [-3.16, -2.38, 26.3], [-3.14, 0.17, 7.03], [-3.14, 1.96, 6.82], [-4.71, -7.64, 7.58], [-4.71, -5.75, 7.68], [-4.71, -8.28, 9.42], [-1.57, 0.01, 9.5], [-6.28, -5.68, 10.33], [-3.14, 2.53, 10.35], [-3.14, 0.0, 12.19], [-3.14, 1.96, 12.22], [-4.71, -7.63, 13.09], [-4.71, -5.74, 13.13], [-4.71, -8.29, 14.85], [-1.57, 0.0, 14.89], [-6.28, -5.67, 15.76], [-6.28, -7.63, 15.79], [-3.14, 0.0, 17.62], [-3.14, 1.96, 17.65], [-4.71, -7.63, 18.52], [-4.71, -5.74, 18.56], [-4.71, -8.29, 20.29], [-1.57, 0.0, 20.33], [-6.28, -5.67, 21.2], [-6.28, -7.63, 21.23], [-3.13, 0.02, 23.05], [-3.14, 1.97, 23.11], [-4.71, -7.63, 24.01], [-4.7, -5.74, 24.02], [-4.74, -8.27, 25.86], [-1.59, 0.0, 25.89], [-6.24, -5.55, 26.67], [-6.33, -7.46, 26.7], [-3.14, -10.01, 7.03], [-3.14, -8.21, 6.82], [-7.85, -2.56, 7.58], [-7.85, -0.67, 7.68], [-7.85, -3.19, 9.42], [-7.85, -5.08, 9.5], [-3.14, -5.68, 10.33], [-3.14, -7.65, 10.35], [-3.14, -10.17, 12.19], [-3.14, -8.21, 12.22], [-7.85, -2.54, 13.09], [-7.85, -0.66, 13.13], [-7.85, -3.2, 14.85], [-7.85, -5.09, 14.89], [-3.14, -5.67, 15.76], [-3.14, -7.63, 15.79], [-3.14, -10.17, 17.62], [-3.14, -8.21, 17.65], [-7.85, -2.54, 18.52], [-7.85, -0.66, 18.56], [-7.85, -3.2, 20.29], [-7.85, -5.09, 20.33], [-3.14, -5.67, 21.2], [-3.14, -7.63, 21.23], [-3.14, -10.17, 23.07], [-3.15, -8.22, 23.11], [-7.85, -2.56, 23.94], [-7.84, -0.67, 23.91], [-7.8, -3.2, 25.73], [-7.86, -5.1, 25.84], [-3.03, -5.72, 26.59], [-3.08, -7.63, 26.63], [-7.82, -1.15, 44.83], [-5.46, -1.99, 45.02], [-6.25, -4.54, 44.84], [-7.03, 1.4, 45.02], [-5.46, -2.0, 42.41], [-6.25, -4.54, 42.33], [-7.03, 1.39, 42.41], [-7.82, -1.15, 42.32], [-6.25, -4.54, 39.76], [-7.04, 1.4, 39.76], [-7.82, -1.15, 39.76], [-5.46, -2.0, 39.76], [-7.03, 1.38, 37.18], [-7.81, -1.16, 37.18], [-5.46, -2.01, 37.18], [-6.24, -4.55, 37.18], [-7.81, -1.18, 34.61], [-5.45, -2.02, 34.61], [-6.24, -4.57, 34.61], [-7.02, 1.37, 34.61], [-5.52, -2.03, 32.04], [-6.28, -4.58, 31.92], [-6.96, 1.36, 32.06], [-7.79, -1.16, 32.01], [-3.07, -2.9, 29.62], [-7.01, 1.66, 28.84], [-1.77, -5.67, 28.35], [-5.43, -2.38, 28.91], [-4.68, 0.55, 44.83], [-2.32, -0.3, 45.02], [-3.11, -2.85, 44.84], [-3.89, 3.1, 45.02], [-2.32, -0.3, 42.41], [-3.11, -2.84, 42.33], [-3.89, 3.09, 42.41], [-4.68, 0.55, 42.32], [-3.11, -2.84, 39.76], [-3.89, 3.09, 39.76], [-4.68, 0.55, 39.76], [-2.32, -0.3, 39.76], [-3.89, 3.08, 37.18], [-4.67, 0.53, 37.18], [-2.32, -0.31, 37.18], [-3.1, -2.86, 37.18], [-4.67, 0.52, 34.61], [-2.31, -0.33, 34.61], [-3.1, -2.87, 34.61], [-3.88, 3.06, 34.61], [-2.32, -0.33, 32.03], [-3.09, -2.88, 32.04], [-3.93, 3.02, 32.04], [-4.69, 0.5, 32.01], [-6.35, 4.32, 28.82], [-3.85, 2.72, 29.0], [-4.46, -0.07, 28.4], [-2.34, -0.34, 29.58], [-4.68, -7.93, 44.83], [-8.6, -3.69, 45.02], [-6.25, 3.94, 44.84], [-3.89, -5.38, 45.02], [-8.6, -3.69, 42.41], [-6.25, 3.94, 42.33], [-3.89, -5.39, 42.41], [-4.68, -7.93, 42.32], [-6.25, 3.94, 39.76], [-3.89, -5.39, 39.76], [-4.68, -7.93, 39.76], [-8.61, -3.69, 39.76], [-3.89, -5.4, 37.18], [-4.67, -7.95, 37.18], [-8.6, -3.71, 37.18], [-6.24, 3.93, 37.18], [-4.67, -7.96, 34.61], [-8.59, -3.72, 34.61], [-6.24, 3.91, 34.61], [-3.88, -5.42, 34.61], [-8.54, -3.66, 32.07], [-6.2, 3.93, 31.88], [-3.89, -5.41, 32.03], [-4.67, -7.97, 32.08], [-6.12, -4.96, 28.72], [-3.87, -5.43, 29.58], [-4.67, -7.97, 29.67], [-8.69, -3.41, 28.86]], "relaxed_positions_A": [[-6.28, -4.92, 7.03], [-6.28, -3.12, 6.82], [-4.71, -2.56, 7.58], [-4.71, -0.67, 7.68], [-4.71, -3.19, 9.42], [-4.71, -5.08, 9.5], [-6.28, -0.59, 10.33], [-6.28, -2.56, 10.35], [-6.28, -5.09, 12.19], [-6.28, -3.12, 12.22], [-4.71, -2.54, 13.09], [-4.71, -0.66, 13.13], [-4.71, -3.2, 14.85], [-4.71, -5.09, 14.89], [-6.28, -0.58, 15.76], [-6.28, -2.54, 15.79], [-6.28, -5.09, 17.62], [-6.28, -3.12, 17.65], [-4.71, -2.54, 18.52], [-4.71, -0.66, 18.56], [-4.71, -3.2, 20.29], [-4.71, -5.09, 20.33], [-6.28, -0.58, 21.2], [-6.28, -2.54, 21.23], [-6.28, -5.1, 23.08], [-6.29, -3.14, 23.07], [-4.72, -2.54, 23.9], [-4.72, -0.65, 23.94], [-4.7, -3.22, 25.68], [-4.65, -5.11, 25.82], [-6.31, -0.55, 26.56], [-6.22, -2.45, 26.59], [-6.28, 0.17, 7.03], [-6.28, 1.96, 6.82], [-4.71, 2.53, 7.58], [-7.85, -5.75, 7.68], [-4.71, 1.89, 9.42], [-4.71, 0.01, 9.5], [-6.28, 4.5, 10.33], [-6.28, 2.53, 10.35], [-6.28, 0.0, 12.19], [-6.28, 1.96, 12.22], [-4.71, 2.54, 13.09], [-7.85, -5.74, 13.13], [-4.71, 1.89, 14.85], [-4.71, 0.0, 14.89], [-6.28, 4.51, 15.76], [-6.28, 2.55, 15.79], [-6.28, 0.0, 17.62], [-6.28, 1.96, 17.65], [-4.71, 2.54, 18.52], [-7.85, -5.74, 18.56], [-4.71, 1.89, 20.29], [-4.71, 0.0, 20.33], [-6.28, 4.51, 21.2], [-6.28, 2.55, 21.23], [-6.29, 0.01, 23.03], [-6.28, 1.97, 23.08], [-4.72, 2.57, 23.97], [-7.86, -5.73, 24.03], [-4.73, 1.91, 25.75], [-4.77, 0.01, 25.69], [-6.3, 4.42, 26.69], [-6.36, 2.5, 26.63], [-3.14, -4.92, 7.03], [-3.14, -3.12, 6.82], [-1.57, -2.56, 7.58], [-1.57, -0.67, 7.68], [-1.57, -3.19, 9.42], [-1.57, -5.08, 9.5], [-3.14, -0.59, 10.33], [-3.14, -2.56, 10.35], [-3.14, -5.09, 12.19], [-3.14, -3.12, 12.22], [-1.57, -2.54, 13.09], [-1.57, -0.66, 13.13], [-1.57, -3.2, 14.85], [-1.57, -5.09, 14.89], [-3.14, -0.58, 15.76], [-3.14, -2.54, 15.79], [-3.14, -5.09, 17.62], [-3.14, -3.12, 17.65], [-1.57, -2.54, 18.52], [-1.57, -0.66, 18.56], [-1.57, -3.2, 20.29], [-1.57, -5.09, 20.33], [-3.14, -0.58, 21.2], [-3.14, -2.54, 21.23], [-3.15, -5.1, 23.05], [-3.14, -3.13, 23.07], [-1.57, -2.51, 23.91], [-1.58, -0.62, 24.04], [-1.61, -3.21, 25.65], [-7.85, -0.01, 25.67], [-3.24, -0.57, 26.61], [-3.16, -2.43, 26.41], [-3.14, 0.17, 7.03], [-3.14, 1.96, 6.82], [-4.71, -7.64, 7.58], [-4.71, -5.75, 7.68], [-4.71, -8.28, 9.42], [-1.57, 0.01, 9.5], [-6.28, -5.68, 10.33], [-3.14, 2.53, 10.35], [-3.14, 0.0, 12.19], [-3.14, 1.96, 12.22], [-4.71, -7.63, 13.09], [-4.71, -5.74, 13.13], [-4.71, -8.29, 14.85], [-1.57, 0.0, 14.89], [-6.28, -5.67, 15.76], [-6.28, -7.63, 15.79], [-3.14, 0.0, 17.62], [-3.14, 1.96, 17.65], [-4.71, -7.63, 18.52], [-4.71, -5.74, 18.56], [-4.71, -8.29, 20.29], [-1.57, 0.0, 20.33], [-6.28, -5.67, 21.2], [-6.28, -7.63, 21.23], [-3.13, 0.02, 23.06], [-3.14, 1.97, 23.11], [-4.71, -7.63, 24.01], [-4.7, -5.75, 24.01], [-4.73, -8.27, 25.85], [-1.6, -0.0, 25.88], [-6.24, -5.58, 26.66], [-6.33, -7.51, 26.7], [-3.14, -10.01, 7.03], [-3.14, -8.21, 6.82], [-7.85, -2.56, 7.58], [-7.85, -0.67, 7.68], [-7.85, -3.19, 9.42], [-7.85, -5.08, 9.5], [-3.14, -5.68, 10.33], [-3.14, -7.65, 10.35], [-3.14, -10.17, 12.19], [-3.14, -8.21, 12.22], [-7.85, -2.54, 13.09], [-7.85, -0.66, 13.13], [-7.85, -3.2, 14.85], [-7.85, -5.09, 14.89], [-3.14, -5.67, 15.76], [-3.14, -7.63, 15.79], [-3.14, -10.17, 17.62], [-3.14, -8.21, 17.65], [-7.85, -2.54, 18.52], [-7.85, -0.66, 18.56], [-7.85, -3.2, 20.29], [-7.85, -5.09, 20.33], [-3.14, -5.67, 21.2], [-3.14, -7.63, 21.23], [-3.14, -10.17, 23.08], [-3.15, -8.22, 23.11], [-7.85, -2.55, 23.95], [-7.85, -0.67, 23.92], [-7.81, -3.21, 25.74], [-7.86, -5.1, 25.84], [-3.04, -5.71, 26.59], [-3.09, -7.63, 26.66], [-7.84, -1.12, 44.77], [-5.49, -1.97, 44.96], [-6.27, -4.52, 44.77], [-7.06, 1.43, 44.96], [-5.49, -1.97, 42.34], [-6.27, -4.51, 42.26], [-7.06, 1.42, 42.34], [-7.84, -1.12, 42.26], [-6.27, -4.51, 39.69], [-7.06, 1.42, 39.69], [-7.84, -1.12, 39.69], [-5.49, -1.97, 39.69], [-7.05, 1.41, 37.11], [-7.84, -1.14, 37.11], [-5.48, -1.98, 37.11], [-6.27, -4.53, 37.11], [-7.83, -1.15, 34.54], [-5.48, -2.0, 34.54], [-6.26, -4.54, 34.54], [-7.05, 1.39, 34.54], [-5.52, -2.06, 32.0], [-6.29, -4.56, 31.92], [-6.98, 1.35, 32.0], [-7.78, -1.15, 31.96], [-3.08, -2.97, 29.57], [-7.06, 1.68, 28.84], [-1.82, -5.61, 28.38], [-5.38, -2.41, 28.92], [-4.7, 0.57, 44.77], [-2.35, -0.27, 44.96], [-3.13, -2.82, 44.77], [-3.92, 3.12, 44.96], [-2.35, -0.27, 42.34], [-3.13, -2.81, 42.26], [-3.92, 3.12, 42.34], [-4.7, 0.58, 42.26], [-3.13, -2.82, 39.69], [-3.92, 3.12, 39.69], [-4.7, 0.58, 39.69], [-2.35, -0.27, 39.69], [-3.91, 3.1, 37.11], [-4.7, 0.56, 37.11], [-2.34, -0.29, 37.11], [-3.13, -2.83, 37.11], [-4.69, 0.55, 34.54], [-2.33, -0.3, 34.54], [-3.12, -2.85, 34.54], [-3.9, 3.09, 34.54], [-2.29, -0.33, 32.03], [-3.08, -2.86, 31.98], [-3.94, 3.0, 32.03], [-4.7, 0.52, 31.98], [-6.33, 4.44, 28.79], [-3.82, 2.65, 28.98], [-4.36, -0.14, 28.45], [-2.29, -0.34, 29.61], [-4.7, -7.91, 44.77], [-8.63, -3.66, 44.96], [-6.27, 3.96, 44.77], [-3.92, -5.36, 44.96], [-8.63, -3.67, 42.34], [-6.27, 3.97, 42.26], [-3.92, -5.36, 42.34], [-4.7, -7.9, 42.26], [-6.27, 3.97, 39.69], [-3.92, -5.36, 39.69], [-4.7, -7.9, 39.69], [-8.63, -3.66, 39.69], [-3.91, -5.38, 37.11], [-4.7, -7.92, 37.11], [-8.62, -3.68, 37.11], [-6.27, 3.95, 37.11], [-4.69, -7.93, 34.54], [-8.62, -3.69, 34.54], [-6.26, 3.94, 34.54], [-3.9, -5.39, 34.54], [-8.55, -3.68, 32.03], [-6.18, 3.95, 31.86], [-3.87, -5.39, 32.01], [-4.66, -7.95, 32.05], [-6.1, -5.04, 28.68], [-3.91, -5.42, 29.59], [-4.68, -8.04, 29.66], [-8.72, -3.34, 28.85]], "largest_force_eV_per_A": 0.069}, "notes_on_the_results": {"warnings": ["The joined cell has rearranged, moving an atom of Mn in MnS by 1.2 Å, and another search could end elsewhere."]}, "run_times": ["structure search with the learned potential PET-MAD and D3 (244 atoms): 811 s on 16 vCPUs (AMD EPYC).", "r²SCAN+rVV10 potentials and edges of a bulk crystal in our DFT code, 2 runs (4 to 8 atoms): 5 to 8 s each on 16 vCPUs (AMD EPYC).", "HSE06 band edges of a bulk crystal in our DFT code, 2 runs (4 to 8 atoms): 7 to 10 s each on 16 vCPUs (AMD EPYC, Intel Xeon).", "r²SCAN+rVV10 relaxation of a slab in our DFT code, 3 runs (84 to 244 atoms): 73 to 1,723 s each on 16 vCPUs (AMD EPYC).", "r²SCAN+rVV10 single point of a slab in our DFT code (244 atoms): 284 s on 60 vCPUs (AMD EPYC).", "r²SCAN+rVV10 single point of a slab in our DFT code, 2 runs (84 to 160 atoms): 51 to 84 s each on 16 vCPUs (AMD EPYC)."]}